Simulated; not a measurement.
{"formula": "LaAu3Al3", "space_group": "Pmmn", "property": "Bader charges", "method": {"name": "r²SCAN, with Bader's analysis of the density", "program": "our DFT code", "known_error": "In our tests on over 100 crystals, our DFT code's and VASP's mean charges of an element differed by 0.01 e in the median, and by about 0.3 e at most, in perchlorates, where our DFT code's match a calculation with all the electrons."}, "notes": ["Sites are numbered by element in the order of the structure's list, and are given only where an element's atoms differ by 0.05 e or more.", "A Bader charge is not an oxidation state: in a salt it's usually smaller, and in an alloy it also counts how the atoms share the space.", "Our own script averages the atoms' charges, and gives any maximum of the density on a bond between two like atoms of a non-metal or metalloid to those atoms.", "Electrons between the atoms, as in an electride, count as an atom's unless the density has a maximum there.", "The values leave out spin–orbit coupling."], "structure": {"origin_choice": 2, "cell": {"a": 4.389, "b": 7.15, "c": 8.68}, "sites": [["La", "2a", 0.25, 0.25, 0.239], ["Au", "2b", 0.25, 0.75, 0.4449], ["Au", "4e", 0.25, 0.0297, 0.8994], ["Al", "2b", 0.25, 0.75, 0.1314], ["Al", "4e", 0.25, 0.0555, 0.6069]], "relaxed_in": "r²SCAN", "starting_structure": "a guess, made by putting other elements into another crystal's structure, and relaxing or resizing it with learned potentials"}, "values": {"mean_charges_e": {"La": 1.6, "Au": -2.19, "Al": 1.66}, "charges_of_unlike_sites_e": {"Au1": -3.29, "Au2": -1.65}, "mean_basin_volumes_Å3": {"La": 21.6, "Au": 29.6, "Al": 8.6}}, "ground_state": {"method": "r²SCAN", "program": "our DFT code", "energy_above_hull_meV_per_atom": 6, "magnetic_order": "none"}, "run_times": {"this_property": ["Our DFT code, r²SCAN single point with Bader charges (14 atoms, 320 k-points): 18 s on 16 vCPUs (AMD EPYC)."]}}